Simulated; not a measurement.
{"formula": "AcSiBO5", "space_group": "P3_121", "property": "effective masses", "method": {"name": "r²SCAN without spin–orbit coupling or phonons, as the bare bands' conductivity masses, averaged over each edge's carriers at 300 K", "program": "The DFT code and BoltzTraP2 26.3.1", "known_error": "In our tests against HSE06 with spin–orbit coupling, r²SCAN's mean masses were 8% off for the electrons of 12 semiconductors and 13% off for the holes of nine, which were mostly too light."}, "notes": ["A carrier's mass is the harmonic mean over directions.", "The distance to the next band is the least at one k-point, among the states within 0.1 eV of the edge.", "The remaining notes are on the crystal's structure and ground state.", "The gap in r²SCAN is typically 20 to 30% too narrow, by our tests."], "values": {"electron_mass_mₑ": 0.44, "electron_masses_by_direction_mₑ": {"in the ab plane": 0.45, "along c": 0.43}, "electron_density_of_states_mass_mₑ": 0.44, "effective_density_of_conduction_states_at_300_K_per_cm3": 7.2e+18, "conduction_bottom_at": "Γ", "distance_to_the_next_conduction_band_eV": 1.06, "hole_mass_mₑ": 1.7, "hole_masses_by_direction_mₑ": {"in the ab plane": 12, "along c": 0.63}, "hole_density_of_states_mass_mₑ": 2.9, "effective_density_of_valence_states_at_300_K_per_cm3": 1.2e+20, "valence_top_at": "Γ", "distance_to_the_next_valence_band_eV": 0.38}, "structure": {"cell": {"a": 6.989, "c": 6.886}, "sites": [["Ac", "3a", 0.3949, 0, "1/3"], ["Si", "3b", 0.4086, 0, "5/6"], ["B", "3a", 0.8935, 0, "1/3"], ["O", "3b", 0.9633, 0, "5/6"], ["O", "6c", 0.1377, 0.5949, 0.3253], ["O", "6c", 0.1484, 0.3359, 0.029]], "relaxed_in": "r²SCAN", "starting_structure": "a guess, made by putting other elements into another crystal's structure, and relaxing or resizing it with learned potentials"}, "ground_state": {"method": "r²SCAN", "program": "dft", "energy_above_hull_meV_per_atom": 0, "magnetic_order": "none"}, "notes_on_the_results": {"notes": ["The remaining notes are on the crystal's structure and ground state.", "The crystal's relaxation began in space group P3_1 with 24 atoms in the primitive cell, and ended within 0.03 Å of the higher symmetry of space group P3_121."]}, "run_times": {"this_property": ["r²SCAN single point with band energies, 6 runs (24 atoms, 4×4×4 k-mesh): from 18 s (bands at 28 k-points) to 53 s (bands at 320 k-points) on 16 vCPUs, summing to 3.7 min.", "BoltzTraP2, band interpolation and Boltzmann transport (24 atoms, 4 bands, 505 irreducible k-points): 13 s on 4 vCPUs (AMD EPYC).", "Together these used 60 vCPU-minutes."]}}